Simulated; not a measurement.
{"material": "P6₃/mmc SrIn₂P₂(0001) on P-3m1 SrMg₂N₂(0001)", "family": "junctions of semiconductors and insulators", "design": {"substrate": "SrMg2N2", "film": "SrIn2P2", "fit": 1}, "method": "One abrupt interface between two stoichiometric slabs in vacuum, at 0 K, with the film strained to the substrate. Indices are on the axes of each space group's standard setting. Each crystal was relaxed beforehand in r²SCAN+rVV10 in VASP. The learned potential PET-MAD ranked its faces and endings, and with D3 chose the arrangement, and but for magnetic metals and some other magnets set the film's thinning and inner displacements and each slab's far face, which DFT holds as they are. r²SCAN+rVV10 in our DFT code (PAW, 480 eV, dipole correction) relaxed up to 6 Å on each side of the interface, and the same atoms of each slab alone, for up to three pairs of endings. The values are those of the pair with the highest work of separation less the cost of its two cuts, which is the potential's less what the bare slabs gain in DFT. Band edges are those of the unstrained bulk crystals in HSE06, plus any spin–orbit shift from r²SCAN in VASP, lined up by the atoms' potentials in each slab's middle, and followed to the interface along any field there.", "check_against_measurements": {"summary": "The valence offsets were compared with published measurements on 103 pairs, whatever face was measured, and the conduction offsets on 40, many of them derived from measured gaps. They were 0.91 and 0.93 eV off (root mean square). Half of the valence offsets were within 0.38 eV, but 19 missed by over 1 eV, and the worst by 3.9 eV. Sorted afterwards, those with a face that is said to be made neutral by a partly filled plane, or with a warning of a field, did no better than predicting no change, and those with a gap of over 6 eV were about 1.2 eV off. The work and the dipole are unchecked. About a fifth of the library was added after this comparison: most of its magnets, ordered alloys and semimetals, every crystal of over 24 atoms, and those with Pr, Nd or a noble gas.", "properties": {"valence offset": {"bar": "missed, with a mean error in a change of 0.92 eV, against a bar of 0.35 and 1.76 for predicting no change", "least_change_taken_as_resolved": "0.95 eV"}, "conduction offset": {"bar": "missed, with a mean error in a change of 0.70 eV, against a bar of 0.35 and 1.42 for predicting no change", "least_change_taken_as_resolved": "0.95 eV"}}}, "warnings": ["Nothing tests how far the two crystals would react in time, or whether this interface could be grown. Other faces, endings or oxygen contents can give very different values."], "caution": "Some of these results are doubtful; see the notes after them.", "substrate": {"formula": "SrMg2N2", "space_group": "P-3m1", "lattice_lengths_A": [3.603, 3.603, 6.334], "face": "(0001)", "cells_in_the_ending": 1, "outer_planes_before_relaxing": "Mg, N at 0.6 Å, Sr at 2.3 Å", "on_the_relaxed_bare_face": "each element's outermost atom lies at a depth of 0.0 Å for Mg, 0.6 Å for N and 2.3 Å for Sr", "hse06_gap_eV": 2.95, "r2scan_rvv10_gap_without_spin_orbit_coupling_eV": 2.42, "spin_orbit_coupling_included": true, "bare_ionisation_energy_eV": 3.93, "bare_electron_affinity_eV": 0.99}, "film": {"formula": "SrIn2P2", "space_group": "P6_3/mmc", "lattice_lengths_A": [4.108, 4.108, 17.88], "face": "(0001)", "cells_in_the_ending": 1, "outer_planes_before_relaxing": "In, P at 1.1 Å", "on_the_relaxed_bare_face": "each element's outermost atom lies at a depth of 0.0 Å for In, 1.7 Å for P and 3.7 Å for Sr", "note": "The lattice lengths are the unstrained crystal's, and the bare levels the strained film's.", "hse06_gap_eV": 1.0, "r2scan_rvv10_gap_without_spin_orbit_coupling_eV": 0.78, "spin_orbit_coupling_included": true, "bare_ionisation_energy_eV": 4.53, "bare_electron_affinity_eV": 3.52}, "fit": "3 cells of SrIn₂P₂(0001) on 4 of SrMg₂N₂(0001), with [01-10] along [11-20], in 45.0 Å² and 105 atoms; the film is strained by +1.3% and +1.3% in the plane and −0.8% along its normal", "values": {"valence_offset_eV": 1.03, "conduction_offset_eV": -0.91, "work_of_separation_J_per_m2": 1.1, "shortest_distance_across_A": 2.2, "interface_dipole_eV": 1.63, "alignment": "straddling (type I), with the lower conduction edge in SrIn₂P₂ and the higher valence edge in SrIn₂P₂"}, "standard_errors": {}, "definitions": {"valence_offset_eV": "The film's valence edge less the substrate's.", "conduction_offset_eV": "The film's conduction edge less the substrate's.", "work_of_separation_J_per_m2": "The energy to part the interface into two relaxed slabs, with the film still strained.", "shortest_distance_across_A": "The shortest distance between an atom of the substrate and one of the film.", "interface_dipole_eV": "How far joining raises the film's levels against the substrate's, from where a common vacuum level puts them."}, "search": ["the learned potential PET-MAD, with D3's dispersion, relaxed 32 placings, and has a work of separation of 1.15 J/m² for this one", "SrMg₂N₂ ends, before relaxing and in one cell of its face, in Mg, N at 0.6 Å, Sr at 2.3 Å", "SrIn₂P₂ ends, before relaxing and in one cell of its face, in In, P at 1.1 Å"], "other_endings": [], "bonding": "shortest distance across 2.20 Å (In–N, the film's atom first); contacts within 1.17 times their covalent radii and 0.7 Å of both atoms' shortest: In–N 2.2 per nm² at 2.20 Å, In–Mg 8.9 per nm² at 2.74–3.10 Å", "structure": {"cell_A": [[7.205, 0.0, 0.0], [-3.603, 6.24, 0.0], [0.0, 0.0, 57.6]], "symbols": "Mg N Sr N Mg Mg N Sr N Mg Mg N Sr N Mg Mg N Sr N Mg Mg N Sr N Mg Mg N Sr N Mg Mg N Sr N Mg Mg N Sr N Mg Mg N Sr N Mg Mg N Sr N Mg Mg N Sr N Mg Mg N Sr N Mg In P Sr P In In P Sr P In In P Sr P In In P Sr P In In P Sr P In In P Sr P In In P Sr P In In P Sr P In In P Sr P In", "substrate_atoms": 60, "positions_from_the_learned_potential_A": [[1.8, 1.04, 6.82], [-0.0, 2.08, 7.4], [0.01, 0.01, 9.17], [1.8, 1.04, 10.96], [-0.0, 2.08, 11.51], [1.8, 1.04, 13.17], [-0.0, 2.08, 13.73], [0.0, 0.0, 15.51], [1.8, 1.04, 17.28], [-0.0, 2.08, 17.85], [1.81, 1.04, 19.51], [0.0, 2.08, 20.08], [0.0, 0.03, 21.86], [1.8, 1.04, 23.44], [0.0, 2.08, 24.18], [-0.0, 4.16, 6.82], [-1.8, 5.2, 7.4], [-1.79, 3.13, 9.17], [0.0, 4.16, 10.96], [-1.8, 5.2, 11.51], [-0.0, 4.16, 13.17], [-1.8, 5.2, 13.73], [-1.8, 3.12, 15.51], [-0.0, 4.16, 17.28], [-1.8, 5.2, 17.85], [-0.0, 4.17, 19.51], [-1.82, 5.19, 20.04], [-1.77, 3.1, 21.84], [0.01, 4.16, 23.44], [-1.63, 5.28, 24.36], [5.4, 1.04, 6.82], [3.6, 2.08, 7.4], [3.61, 0.01, 9.17], [5.41, 1.04, 10.96], [3.6, 2.08, 11.51], [5.4, 1.04, 13.17], [3.6, 2.08, 13.73], [3.6, 0.0, 15.51], [5.4, 1.04, 17.28], [3.6, 2.08, 17.85], [5.4, 1.03, 19.51], [3.6, 2.1, 20.04], [3.6, 0.0, 21.84], [5.4, 1.04, 23.44], [3.59, 1.9, 24.36], [3.6, 4.16, 6.82], [1.8, 5.2, 7.4], [1.81, 3.13, 9.17], [3.6, 4.16, 10.96], [1.8, 5.2, 11.51], [3.6, 4.16, 13.17], [1.8, 5.2, 13.73], [1.8, 3.12, 15.51], [3.6, 4.16, 17.28], [1.8, 5.2, 17.85], [3.6, 4.16, 19.5], [1.82, 5.19, 20.04], [1.77, 3.1, 21.84], [3.6, 4.17, 24.55], [1.65, 5.31, 24.37], [2.4, 2.08, 50.78], [3.6, 0.01, 49.59], [4.8, 2.09, 47.68], [2.4, 2.08, 45.72], [3.6, 0.0, 44.61], [3.6, 0.01, 41.82], [2.4, 2.09, 40.71], [4.8, 2.09, 38.78], [3.6, 0.01, 36.86], [2.4, 2.09, 35.74], [2.4, 2.09, 32.96], [3.6, 0.0, 31.84], [4.8, 2.07, 29.87], [2.44, 2.12, 27.98], [3.61, 0.0, 26.82], [-1.2, 4.16, 50.78], [-0.0, 2.09, 49.59], [1.2, 4.17, 47.68], [-1.2, 4.16, 45.72], [-0.0, 2.08, 44.61], [-0.0, 2.09, 41.82], [-1.2, 4.17, 40.71], [1.2, 4.17, 38.78], [-0.0, 2.09, 36.86], [-1.2, 4.17, 35.74], [-1.2, 4.17, 32.96], [-0.0, 2.08, 31.84], [1.18, 4.16, 29.88], [-1.26, 4.18, 27.98], [-0.0, 2.08, 26.9], [6.0, 0.0, 50.78], [3.6, 4.17, 49.59], [1.2, 0.01, 47.68], [6.0, 0.0, 45.72], [3.6, 4.16, 44.61], [3.6, 4.17, 41.82], [6.0, 0.01, 40.71], [1.2, 0.01, 38.78], [3.6, 4.17, 36.86], [6.0, 0.01, 35.74], [6.0, 0.01, 32.96], [3.6, 4.16, 31.84], [1.21, 0.01, 29.88], [2.42, 6.19, 27.99], [3.6, 4.16, 26.73]], "relaxed_positions_A": [[1.8, 1.04, 6.82], [-0.0, 2.08, 7.4], [0.01, 0.01, 9.17], [1.8, 1.04, 10.96], [0.0, 2.08, 11.51], [1.8, 1.04, 13.17], [0.0, 2.08, 13.73], [0.0, 0.0, 15.51], [1.8, 1.04, 17.28], [0.0, 2.08, 17.85], [1.81, 1.04, 19.51], [0.0, 2.08, 20.1], [0.0, 0.03, 21.86], [1.8, 1.03, 23.44], [-0.0, 2.08, 24.17], [-0.0, 4.16, 6.82], [-1.8, 5.2, 7.4], [-1.79, 3.13, 9.17], [0.0, 4.16, 10.96], [-1.8, 5.2, 11.51], [0.0, 4.16, 13.17], [-1.8, 5.2, 13.73], [-1.8, 3.12, 15.51], [0.0, 4.16, 17.28], [-1.8, 5.2, 17.85], [0.0, 4.17, 19.51], [-1.81, 5.19, 20.05], [-1.77, 3.11, 21.85], [0.01, 4.16, 23.44], [-1.63, 5.28, 24.36], [5.4, 1.04, 6.82], [3.6, 2.08, 7.4], [3.61, 0.01, 9.17], [5.41, 1.04, 10.96], [3.6, 2.08, 11.51], [5.4, 1.04, 13.17], [3.6, 2.08, 13.73], [3.6, 0.0, 15.51], [5.4, 1.04, 17.28], [3.6, 2.08, 17.85], [5.4, 1.04, 19.51], [3.6, 2.09, 20.05], [3.6, 0.0, 21.83], [5.4, 1.05, 23.44], [3.59, 1.9, 24.36], [3.6, 4.16, 6.82], [1.8, 5.2, 7.4], [1.81, 3.13, 9.17], [3.6, 4.16, 10.96], [1.8, 5.2, 11.51], [3.6, 4.16, 13.17], [1.8, 5.2, 13.73], [1.8, 3.12, 15.51], [3.6, 4.16, 17.28], [1.8, 5.2, 17.85], [3.6, 4.16, 19.5], [1.81, 5.19, 20.05], [1.78, 3.11, 21.85], [3.6, 4.16, 24.5], [1.65, 5.31, 24.36], [2.4, 2.08, 50.75], [3.6, 0.0, 49.56], [4.8, 2.08, 47.64], [2.4, 2.08, 45.69], [3.6, 0.0, 44.57], [3.6, 0.0, 41.79], [2.4, 2.08, 40.68], [4.8, 2.09, 38.75], [3.6, 0.01, 36.82], [2.4, 2.09, 35.71], [2.4, 2.08, 32.93], [3.6, 0.0, 31.81], [4.81, 2.07, 29.87], [2.44, 2.12, 27.96], [3.6, 0.0, 26.81], [-1.2, 4.16, 50.75], [-0.0, 2.08, 49.56], [1.2, 4.16, 47.64], [-1.2, 4.16, 45.69], [-0.0, 2.08, 44.57], [-0.0, 2.08, 41.79], [-1.2, 4.16, 40.68], [1.2, 4.17, 38.75], [-0.0, 2.09, 36.82], [-1.2, 4.17, 35.71], [-1.2, 4.16, 32.93], [-0.0, 2.08, 31.81], [1.18, 4.16, 29.87], [-1.25, 4.18, 27.96], [-0.0, 2.08, 26.92], [6.0, 0.0, 50.75], [3.6, 4.16, 49.56], [1.2, 0.0, 47.64], [6.0, 0.0, 45.69], [3.6, 4.16, 44.57], [3.6, 4.16, 41.79], [6.0, 0.0, 40.68], [1.2, 0.01, 38.75], [3.6, 4.17, 36.82], [6.0, 0.01, 35.71], [6.0, 0.0, 32.93], [3.6, 4.16, 31.81], [1.21, 0.02, 29.87], [2.41, 6.2, 27.96], [3.6, 4.16, 26.7]], "largest_force_eV_per_A": 0.043}, "notes_on_the_results": {"warnings": ["Alone, the slab of SrIn₂P₂ has states deep in its gap, as a face that isn't fully reconstructed does. Its bare levels, the dipole and the work may therefore be far from a real surface's, and so may the line-up where the crystals hardly bond.", "The joined cell has next to no gap in r²SCAN, so the offsets depend on how the states there are filled."]}, "run_times": ["structure search with the learned potential PET-MAD and D3 (105 atoms): 147 s on 16 vCPUs (Intel Xeon).", "r²SCAN+rVV10 potentials and edges of a bulk crystal in our DFT code, 2 runs (5 to 10 atoms): 6 to 7 s each on 16 vCPUs (AMD EPYC, Intel Xeon).", "HSE06 band edges of a bulk crystal in our DFT code, 2 runs (5 to 10 atoms): 7 to 9 s each on 16 vCPUs (AMD EPYC, Intel Xeon).", "r²SCAN+rVV10 relaxation of a slab in our DFT code, 3 runs (45 to 105 atoms): 51 to 784 s each on 16 vCPUs (AMD EPYC, Intel Xeon).", "r²SCAN+rVV10 single point of a slab in our DFT code, 3 runs (45 to 105 atoms): 54 to 199 s each on 16 vCPUs (Intel Xeon)."]}